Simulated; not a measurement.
{"property": "ideal tensile strength", "host": "IrSi", "host_structure": "MnP-type", "load": "tension along [0 1 0]", "series": ["Ideal strengths of MnP-type IrSi", "The ideal strength of MnP-type crystals in tension along [0 1 0]"], "definition": "The crystal is stretched along [0 1 0], which is z, with its atoms and the other five stresses relaxed. The x axis is along [1 0 0]. The ideal strength is the first peak of the true stress against the engineering strain, along a path that keeps the cell's periodicity and the symmetry that the load leaves. It is an upper bound for a crystal with no defects, and real ones usually fail far below it.", "method": "r²SCAN, PBEsol and RPBE each relaxed the crystal and followed its own path, in VASP 6.6.1 (a patched build), in a cell of 8 atoms with 864 k-points and Methfessel–Paxton smearing of 0.2 eV. All values are from plane waves to 600 eV and the PAW datasets Ir_sv_GW and Si. Stresses were corrected for the basis's Pulay stress. An optimiser of ours relaxed whatever the load's symmetry leaves free, until what was left should change the stress by about 1% or 0.02 GPa, though a point, even the peak, can be some 6% high where the crystal is about to give way. The highest point was then nudged, within that symmetry, and relaxed again more tightly. A fall of under 2% or 0.12 GPa isn't counted as a peak. The peak is the highest calculated point, so its strain can be off by half a step, and its stress can be about 2% low. The runs had no spin, and at the highest stress a start from parallel moments found no lower state. r²SCAN's path was tested near its highest stress, and further back if it was unstable there. The test took the phonons by finite displacements (Phonopy), at the 4 wavevectors of a supercell of 32 atoms with 125 k-points, and long waves in every direction from the elastic constants under that stress. It misses instabilities at other wavevectors, and any that has healed by that strain. Wavevectors are in the conventional cell's reciprocal vectors. A long wave's stiffness isn't given where a phonon at Γ is imaginary. There is no spin–orbit coupling, zero-point motion or temperature.", "known_errors": "On the cases calculated so far, the main method missed its check against published measurements, most of them taken from abstracts or at second hand: the limit in tension should be at least the strength of the best whiskers, nanowires and sheets, and was 2.4 times that at the median of 31 axes. But it was over 10% below in 5, mostly fcc metals along [1 1 0], whose measurements are themselves doubtful. Over all, the order was right in 84% of the pairs whose measurements differ by over 30%. In a sample of cases, a finer k-mesh with less smearing moved most peaks by under 1%, but several metals' by up to 7%. Where a curve pauses, the mesh can also decide whether that pause counts as the first peak, and so change the value severalfold. Single points in a second code, our DFT code, on the same structures gave most peak stresses within 2%, and all over 1 GPa within 6%. A metal's first slope is less certain than its peak. ", "peak_stress_GPa": {"r2SCAN": 24.2, "PBEsol": 19.8, "RPBE": 20.3}, "agreement": "The methods span 4.4 GPa, or 21% of their mean size.", "strain_at_the_peak_percent": {"r2SCAN": 26.1, "PBEsol": 27.5, "RPBE": 25.8}, "how_the_path_ends": {"r2SCAN, PBEsol and RPBE": "The stress passes through a smooth peak."}, "earlier_instability": "In r²SCAN the path becomes unstable at very roughly 15.3% strain and 12.4 GPa, which is 51% of its highest stress, by a long elastic wave that runs along about (0, -1, 0) in x, y and z and moves the atoms along (0, 0, -1), or else by a phonon at Γ, which is imaginary in the same test. The tests place it only between 12.0 and 15.4 GPa. Beyond that the crystal would leave this path. It may fail there, or turn into a less symmetric form that carries more, which wasn't followed.", "peak_stress_over_modulus_under_this_load_r2SCAN": 0.25, "unstrained_crystal": {"space_group": "Pnma (62)", "conventional_cell_to_which_the_indices_refer": {"r2SCAN": {"a_ang": 5.541, "b_ang": 3.25, "c_ang": 6.27}, "PBEsol": {"a_ang": 5.533, "b_ang": 3.225, "c_ang": 6.274}, "RPBE": {"a_ang": 5.593, "b_ang": 3.288, "c_ang": 6.333}}, "modulus_under_this_load_from_the_elastic_constants_r2SCAN_GPa": 97, "the_same_from_a_parabola_through_the_path's_first_three_points_r2SCAN_GPa": 95, "structure_r2SCAN": {"cell_ang": [[5.541, 0.0, 0.0], [0.0, 0.0, 3.25], [0.0, -6.27, 0.0]], "atoms_ang": ["Ir 0.008 -1.288 0.813", "Ir 2.762 -4.423 2.438", "Ir 5.533 -4.983 2.438", "Ir 2.779 -1.847 0.813", "Si 1.006 -3.531 0.813", "Si 1.765 -0.396 2.438", "Si 4.535 -2.740 2.438", "Si 3.776 -5.875 0.813"]}}, "path_r2SCAN": {"columns": ["strain_percent", "stress_GPa", "energy_meV_per_atom", "volume_change_percent", "strain_along_x_percent", "strain_along_y_percent", "the_Ir–Si_bond_that_stretches_most_ang"], "rows": ["0.0 | -0.01 | 0.0 | 0.0 | 0.0 | 0.0 | 2.554", "1.0 | 0.78 | 0.4 | 0.3 | -0.2 | -0.5 | 2.558", "2.5 | 1.42 | 1.9 | 0.8 | -0.5 | -1.2 | 2.568", "5.0 | 2.42 | 5.9 | 1.4 | -1.1 | -2.3 | 2.587", "7.5 | 4.17 | 12.7 | 2.2 | -1.6 | -3.4 | 2.606", "10.0 | 6.56 | 23.8 | 2.8 | -2.1 | -4.5 | 2.624", "12.5 | 9.14 | 39.7 | 3.5 | -2.5 | -5.7 | 2.641", "15.0 | 12.0 | 60.7 | 4.1 | -2.8 | -6.9 | 2.658", "17.5 | 15.4 | 87.8 | 4.6 | -3.1 | -8.1 | 2.676", "20.0 | 19.1 | 121.6 | 5.3 | -3.3 | -9.2 | 2.702", "22.5 | 22.3 | 161.3 | 5.6 | -3.5 | -10.6 | 2.73", "25.0 | 24.1 | 204.7 | 5.4 | -3.7 | -12.5 | 2.761", "26.1 | 24.2 | 224.3 | 5.1 | -3.6 | -13.5 | 2.778", "27.5 | 23.9 | 248.8 | 4.7 | -3.5 | -14.8 | 2.801", "30.0 | 22.0 | 290.0 | 4.0 | -3.1 | -17.4 | 2.86"]}, "tests_of_stability_r2SCAN": {"columns": ["strain_percent", "lowest_phonon", "stiffness_of_the_softest_long_wave_GPa"], "rows": ["15.0 | 0.90 THz at Γ | 21.8", "17.5 | 0.78i THz at Γ | –", "20.0 | 1.37i THz at Γ | –", "22.5 | 1.76i THz at Γ | –", "25.0 | 2.02i THz at Γ | –"]}, "path_PBEsol_strain_percent_and_stress_GPa": "0.0 0.02; 1.0 0.8; 2.5 1.47; 5.0 2.3; 7.5 3.44; 10.0 5.1; 12.5 7.22; 15.0 9.58; 17.5 12.4; 20.0 15.5; 22.5 18.1; 25.0 19.5; 27.5 19.8; 30.0 19.3", "path_RPBE_strain_percent_and_stress_GPa": "0.0 0.0; 1.0 0.57; 2.5 1.13; 5.0 2.11; 7.5 3.64; 10.0 5.65; 12.5 7.8; 15.0 10.2; 17.5 13.2; 20.0 16.4; 22.5 19.0; 25.0 20.2; 25.8 20.3; 27.5 20.0; 30.0 18.4", "at_the_highest_stress_r2SCAN": {"space_group": "Pnma (62)", "stresses_xx_yy_zz_yz_xz_xy_GPa_tension_positive": [0.0, 0.0, 24.2, 0.0, 0.0, 0.0], "bonds_in_the_cell_with_their_lengths_unstrained_and_here_ang": ["8 Ir–Si: 2.55 to 2.78", "4 Si–Si: 2.70 to 2.94", "8 Ir–Si: 2.40 to 2.46", "4 Ir–Si: 2.44 to 2.45", "4 Ir–Si: 2.45 to 2.43", "4 Ir–Ir: 2.83 to 2.74"], "structure": {"cell_ang": [[5.34, 0.0, 0.0], [0.0, 0.0, 4.099], [0.0, -5.425, 0.0]], "atoms_ang": ["Ir -0.009 -1.049 1.025", "Ir 2.679 -3.762 3.074", "Ir 5.349 -4.376 3.074", "Ir 2.661 -1.663 1.025", "Si 0.856 -3.322 1.025", "Si 1.814 -0.609 3.074", "Si 4.484 -2.103 3.074", "Si 3.526 -4.816 1.025"]}}, "run_times": ["r²SCAN relaxation of the crystal, in VASP (8 atoms): 1,278 s on 32 vCPUs (AMD EPYC).", "r²SCAN relaxations along the path, in VASP, 2 runs (8 atoms): 1,076 to 1,222 s each on 32 vCPUs (AMD EPYC, Intel Xeon).", "r²SCAN single point at the peak, and a trial of moments, in VASP (8 atoms): 316 s on 32 vCPUs (AMD EPYC).", "r²SCAN phonons and stiffness of the unstrained crystal, in VASP (32 atoms): 8,382 s on 32 vCPUs (AMD EPYC).", "r²SCAN phonons and stiffness of the strained crystal, in VASP, 5 runs (32 atoms): 7,512 to 13,179 s each on 32 vCPUs (AMD EPYC, Intel Xeon).", "PBEsol relaxation of the crystal, in VASP (8 atoms): 227 s on 32 vCPUs (AMD EPYC).", "PBEsol relaxations along the path, in VASP (8 atoms): 788 s on 32 vCPUs (AMD EPYC).", "RPBE relaxation of the crystal, in VASP (8 atoms): 196 s on 32 vCPUs (AMD EPYC).", "RPBE relaxations along the path, in VASP, 2 runs (8 atoms): 208 to 1,283 s each on 32 vCPUs (AMD EPYC, Intel Xeon)."]}